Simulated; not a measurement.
{"series": "Adsorption of CH4 on NHx-ended silicon nitride", "what_changes": "its form and face", "about": "These values are gathered from the members' own records, and the series may have further members that aren't given here. A pair of members is compared in the methods that have both. The methods disagree on it if two put it in opposite orders, each by more than any stated margin, and it's otherwise too close to tell if one is within that margin. Signs are counted likewise. A percentage is null where the mean size is within the margin. Agreement between methods doesn't show that they're right.", "quantities": [{"quantity": "adsorption energy, in eV", "methods_and_checks": ["Plane-wave PAW DFT, with one adsorbate in a periodic slab's cell. A learned potential proposed the poses, r²SCAN+rVV10 relaxed the best, and the other functionals took its lowest structure, which they relaxed again on metals and left as it was elsewhere, so another form may be lower in them. Each value is for the lowest structure found in which the adsorbate stays whole, counted from the clean slab and the free adsorbate, and is negative for binding. A member that reacted in every start, or in effect in its lowest structure, is missing. Reactions weren't searched for and no barrier was calculated, so a member with no remark on a lower product may be only metastable too. Members can also differ in their cell, as each one's coverage shows, and unlike surfaces in their slab's thickness and in how fully they're ended."], "members": [{"member": "β-Si₃N₄(0001) with 6.0 NH₂ and 6.0 NH per nm²", "note": "0.7 per nm²; no bond to the surface; its class is unchecked against measurements", "r²SCAN+rVV10": -0.15, "rev-vdW-DF2": -0.12, "RPBE-D3": -0.15, "HSE06-D3": -0.16, "ωB97M-V": -0.15}, {"member": "β-Si₃N₄(10-10) with 4.5 NH₂ and 4.5 NH per nm²", "note": "0.8 per nm²; no bond to the surface; its class is unchecked against measurements", "r²SCAN+rVV10": -0.2, "rev-vdW-DF2": -0.19, "RPBE-D3": -0.23, "HSE06-D3": -0.23, "ωB97M-V": -0.22}, {"member": "amorphous Si₃N₄ with 4.3 NH₂ and 4.3 NH per nm²", "note": "0.9 per nm²; no bond to the surface; counted from a metastable form of the clean slab; its class is unchecked against measurements", "r²SCAN+rVV10": -0.2, "rev-vdW-DF2": -0.18, "RPBE-D3": -0.21, "HSE06-D3": -0.22, "ωB97M-V": -0.22}], "agreement": {"margin": 0.05, "all methods": {"on_each_member's_sign": {"agree": 3, "disagree": 0}, "on_each_pair's_order": {"agree": 0, "disagree": 0, "too_close_to_tell": 3}}, "rev-vdW-DF2 against r²SCAN+rVV10": {"on_each_member's_sign": {"agree": 3, "disagree": 0}, "on_each_pair's_order": {"agree": 0, "disagree": 0, "too_close_to_tell": 3}, "mean_difference": 0.02, "mean_absolute_difference_as_percent_of_the_mean_size": 10.9, "mean_absolute_difference_in_changes_between_members_as_percent_of_their_mean_size": null}, "RPBE-D3 against r²SCAN+rVV10": {"on_each_member's_sign": {"agree": 3, "disagree": 0}, "on_each_pair's_order": {"agree": 0, "disagree": 0, "too_close_to_tell": 3}, "mean_difference": -0.0133, "mean_absolute_difference_as_percent_of_the_mean_size": 7.3, "mean_absolute_difference_in_changes_between_members_as_percent_of_their_mean_size": null}, "HSE06-D3 against r²SCAN+rVV10": {"on_each_member's_sign": {"agree": 3, "disagree": 0}, "on_each_pair's_order": {"agree": 0, "disagree": 0, "too_close_to_tell": 3}, "mean_difference": -0.02, "mean_absolute_difference_as_percent_of_the_mean_size": 10.9, "mean_absolute_difference_in_changes_between_members_as_percent_of_their_mean_size": null}, "ωB97M-V against r²SCAN+rVV10": {"on_each_member's_sign": {"agree": 3, "disagree": 0}, "on_each_pair's_order": {"agree": 0, "disagree": 0, "too_close_to_tell": 3}, "mean_difference": -0.0133, "mean_absolute_difference_as_percent_of_the_mean_size": 7.3, "mean_absolute_difference_in_changes_between_members_as_percent_of_their_mean_size": null}}}]}